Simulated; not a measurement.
{"reaction": "Ru(cod)(CO)2 + H2O → RuH(cod)(OH)(CO)2", "what": "Oxidative addition in the gas: the metal inserts into the O–H bond of H2O.", "abbreviations": {"cod": "1,5-cyclooctadiene, C8H12"}, "about": "One reaction of two uncharged molecules in the gas. The first is a precursor for atomic layer or chemical vapour deposition, a fragment of one or the product of its earlier exchanges, and the other a co-reactant, etchant, by-product or radical that it may meet. Such reactions run where doses overlap, and are only analogues of those on a surface. The reaction was listed by rule, so the same pair may react faster in another way, and its molecules may never have been made. Each is taken as a monomer, though some, such as BH3 and many of Al's, dimerise. Formulas show which atoms are joined, and no multiple bonds.", "method": {"program": "PySCF 2.15.1, in Gaussian basis sets with density fitting. Elements beyond Kr have scalar-relativistic core potentials, and lighter ones no relativity.", "search": "The learned potential OrbMol-v2 searched each molecule's shapes, conformers and spins. It sought the path from random guesses with the bonds half made, and by drawing the free molecules together, and followed each saddle down on both sides. Isomers of one complex are taken to interconvert freely.", "structures": "The lowest few forms of each molecule and the lowest path's saddles were relaxed in ωB97X-D3(BJ), in def2-TZVP with def2-SVP on C and H. So were that path's intermediates, and the reactants' complex and the deepest one where the potential binds them by over 34 kJ/mol, in one whole spin. That functional also gave the harmonic vibrations (by finite differences), the dipoles, the Mayer bond orders and the Hirshfeld charges, whose free atoms are spherical, spin-restricted Hartree–Fock ones.", "energies": "Single points on those structures in def2-TZVPD, with no counterpoise correction. ωB97M-V is the main method, and each molecule has the spin that is lowest in it. Open shells are unrestricted, and so is a singlet saddle, pair's complex or molecule with a partly filled d shell, where ωB97X-D3(BJ) finds that lower. Those states were tested for stability only in that functional, from which the others start. The d⁰ molecules of Cr, Ru and Os were tested too, unless a doubt says otherwise, but are taken as open shells only where all four functionals prefer that by 8 kJ/mol or more, since exact exchange favours it. Other singlet molecules are restricted and untested. r²SCAN has no exact exchange, and usually puts barriers too low. Spin–orbit coupling is left out, but for the levels of free O, OH and halogen atoms, which are from separate first-order PBE0 runs in our DFT code.", "thermal_terms": "Ideal gases at 1 bar, of rigid rotors with unscaled harmonic vibrations, each in one conformer. The entropy of modes under about 100 cm⁻¹ is damped by Grimme's formula. All the methods share these terms.", "rates": "Transition-state theory from the free reactants over each saddle, with Eckart's tunnelling. That is in series with their meeting, as hard spheres 5 Å across, and with the products' parting, by detailed balance with such a meeting (or for a single product, with its falling apart at kT/h). They're forward rates, in the limit of high pressure, with any complex in a steady state. An error of 10 kJ/mol changes one eightfold at 300 °C. The shared entropies' error can be tenfold too, and isn't in the spread."}, "known_errors": ["Against measurements on small molecules, ωB97M-V missed three of our five marks. Its reaction enthalpies are off by 7 kJ/mol on average (8%) in 27 cases with no transition metal, which passed, and by 20 (24%) in 14 with one, which missed. Its 16 rates of abstraction are off threefold on average, which passed. Its 12 other rates are off twentyfold, and their changes between like cases by 106%, which missed. The worst are its only two of transition metals: Ti(NMe2)4 with NH3 is ten million times too slow, for no known reason, and Fe(CO)4 with H2, which changes spin, 20,000 times too fast. Its 20 activation energies are off by 7 kJ/mol (42%), which missed. In that order CCSD(T), which lacks that Ti case, is off by 6%, 16%, elevenfold, eightfold and 21%. Four more cases have no calculated rate. Nearly all the rates are of silanes and germanes, and none is of Mo, W, Ru, Rh or Ir, nor of an exchange between centres, a silylation, an addition to an oxo or a transfer of O.", "In 47 random cases with a rate, most of them small, a separate search from other random starts gave one over ten times higher in 1 (2%), by 300,000 times, and over ten times lower in 2.", "DFT refines only the potential's lowest saddle for a stage, unless that fails. "], "molecules": {"Ru(cod)(CO)2": {"spin": "singlet", "charges_e": ["Ru +0.24"], "dipole_D": 3.51, "symmetry_number": 1}, "H2O": {"spin": "singlet", "reacting_bonds": ["O–H 0.96 Å, order 1.00"], "dipole_D": 2.05, "symmetry_number": 2}, "RuH(cod)(OH)(CO)2": {"spin": "singlet", "reacting_bonds": ["Ru–O 2.09 Å, order 0.73", "Ru–H 1.58 Å, order 0.89"], "charges_e": ["Ru +0.32"], "dipole_D": 4.14, "symmetry_number": 1}}, "the_parted_bond_in_the_product": "O–H 2.50 Å, order 0.00", "reaction_enthalpy_at_298_K_kJ_mol": {"ωB97M-V": -36.4, "PW6B95-D3(BJ)": -16.9, "PBE0-D3(BJ)": -10.3, "r²SCAN-D4": -26.4, "range": "26.1 kJ/mol, 116% of their mean size", "signs": "agree"}, "of_which_zero_point_kJ_mol": 6.9, "reaction_entropy_at_298_K_J_mol_K": -155.8, "ωB97M-V_reaction_free_energy_at_1_bar_kJ_mol": {"100 °C": 21.7, "200 °C": 37.1, "300 °C": 52.3, "400 °C": 67.2}, "paths": [{"whole_spin": "singlet", "tries": 288, "path": "The lowest found. A lower one may exist.", "stages": [{"saddle_between": "the reactants' complex and the product, by descents on the potential, whose saddle is like this one", "imaginary_mode_cm-1": "1356i", "enthalpy_over_the_free_reactants_at_298_K_kJ_mol": {"ωB97M-V": 69.9, "PW6B95-D3(BJ)": 89.0, "PBE0-D3(BJ)": 81.9, "r²SCAN-D4": 71.7, "range": "19.1 kJ/mol, 24% of their mean size", "signs": "agree"}, "of_which_zero_point_kJ_mol": 0.0, "entropy_at_298_K_J_mol_K": -162.1, "parting": ["O–H 1.42 Å, order 0.29"], "forming": ["Ru–O 2.14 Å, order 0.56", "Ru–H 1.65 Å, order 0.56"], "charge_on_the_first_reactants_atoms_e": 0.18, "structure_Å": "Ru 0.00 0.00 0.00; C 1.06 1.92 0.39; H 1.70 2.10 -0.49; C 1.53 0.99 1.32; H 2.48 0.51 1.09; C 1.12 1.01 2.79; H 0.88 2.04 3.08; H 1.98 0.72 3.40; C -0.06 0.07 3.08; H -0.61 0.39 3.98; H 0.33 -0.93 3.28; C -1.03 -0.05 1.91; H -1.68 -0.92 2.00; C -1.54 1.03 1.16; H -2.53 0.87 0.72; C -1.20 2.49 1.45; H -1.09 2.62 2.53; H -2.06 3.12 1.16; C 0.05 3.01 0.71; H -0.26 3.47 -0.24; H 0.54 3.81 1.29; C -0.81 0.98 -1.53; O -1.29 1.53 -2.40; C -0.87 -1.66 -0.25; O -1.41 -2.66 -0.37; O 1.81 -0.68 -0.91; H 1.26 -1.00 0.36; H 1.63 -1.46 -1.46"}], "lowest_complexes_found": [{"what": "the reactants' complex", "enthalpy_over_the_free_reactants_at_298_K_kJ_mol": {"ωB97M-V": -33.2, "PW6B95-D3(BJ)": -20.2, "PBE0-D3(BJ)": -24.6, "r²SCAN-D4": -26.6, "range": "13.0 kJ/mol, 50% of their mean size", "signs": "agree"}, "entropy_at_298_K_J_mol_K": -138.0, "parting": ["O–H 0.97 Å, order 0.97"], "forming": ["Ru–O 2.41 Å, order 0.24", "Ru–H 2.81 Å, order 0.00"], "charge_on_the_first_reactants_atoms_e": -0.15}]}], "rates": {"°C": [100, 200, 300, 400], "log10_rate_constant_cm3_per_molecule_and_s": {"ωB97M-V": [-24.0, -22.0, -20.6, -19.6], "PW6B95-D3(BJ)": [-26.7, -24.2, -22.4, -21.1], "PBE0-D3(BJ)": [-25.7, -23.4, -21.7, -20.6], "r²SCAN-D4": [-24.3, -22.2, -20.8, -19.8], "range": [2.7, 2.2, 1.8, 1.5]}, "ωB97M-V_log10_chance_per_collision": [-14.8, -12.8, -11.5, -10.5], "ωB97M-V_limited_at_300_°C_by": "a saddle", "ωB97M-V_tunnelling_factor_at_the_highest_saddle": [4.1, 2.2, 1.7, 1.5]}, "doubts": ["A single product has to lose its energy in collisions, so at a reactor's low pressure the rate can be far lower, or the product may fall apart in another way."], "run_times": ["search over shapes, conformers and spins, with the learned potential OrbMol-v2, 2 runs (25 to 28 atoms): 94 to 201 s each on 16 vCPUs (AMD EPYC, Intel Xeon).", "ωB97X-D3(BJ) relaxations and vibrations, and single points in four functionals, in PySCF, 2 runs (25 to 28 atoms): 3,634 to 6,845 s each on 16 vCPUs (AMD EPYC, Intel Xeon).", "search over shapes, conformers and spins, with the learned potential OrbMol-v2 (3 atoms): 13 s on 4 vCPUs (Intel Xeon).", "ωB97X-D3(BJ) relaxations and vibrations, and single points in four functionals, in PySCF (3 atoms): 18 s on 4 vCPUs (AMD EPYC).", "search for a reaction's path, with the learned potential OrbMol-v2, 3 runs (28 atoms): 953 to 2,522 s each on 16 vCPUs (AMD EPYC, Intel Xeon).", "ωB97X-D3(BJ) saddle search and vibrations, and single points in four functionals, in PySCF (28 atoms): 2,614 s on 16 vCPUs (AMD EPYC).", "ωB97X-D3(BJ) relaxation of a complex, its vibrations, and single points in four functionals, in PySCF (28 atoms): 3,874 s on 16 vCPUs (Intel Xeon)."]}